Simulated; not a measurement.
{"series": "Mo clusters on Cu(111)", "what_changes": "the number of atoms", "about": "These values are gathered from the members' own records, and the series may have further members that aren't given here. A pair of members is compared in the methods that have both. The methods disagree on it if two put it in opposite orders, each by more than any stated margin, and it's otherwise too close to tell if one is within that margin. Signs are counted likewise. A percentage is null where the mean size is within the margin. Agreement between methods doesn't show that they're right.", "quantities": [{"quantity": "binding of the last atom, against a lone adatom, in eV", "methods_and_checks": ["Slab DFT in our DFT code, on the lowest flat and heaped clusters that a search with learned potentials and DFT found. Each semilocal method relaxed those, and any hybrid's or VASP's values are single points. A positive binding is a gain. One that breaks or much stretches a bond of the slab counts as reacted, and is used only where no other was found, or where most clusters react. A cluster is heaped if an atom sits on top of others, or stands over 1.2 Å above one and clearly further from the slab, so an upright one counts. Any other is called flat, and can be tilted, puckered or even three-dimensional. Either may be a saddle. This method missed our own marks against measurements. In r²SCAN+rVV10, dimers' binding on metals had a median error of 47% (0.09 eV; always guessing the measured median gives 34%), too strong in 6 of 14, with the right sign in 10 of 11 changes over 0.1 eV. Lone atoms' binding, nearly all on metals, had a median error of 26% (0.53 eV; always guessing the measured median gives 15%), too strong in 21 of 26, with the right sign in 48 of 62 changes over 0.1 eV. Whether the flat cluster of six is the lower gave the observed wetting in 50 of 59 pairs, and wrongly said 'wets' in 9 and 'does not wet' in 0, while guessing that metals alone are wetted gets 50. No nitride, silica or passivated face was among these. The search can miss a form's lowest cluster, and the slab, its mesh or a sheet's cell can be too small. A search of twice the effort from another seed, on 25 random pairs whose surface mostly stays intact, ended over 0.1 eV lower for 8 of 129 structures and as much higher for 1 (by at most 1.2 eV, or 11% of that one's binding against free atoms). It found 6 forms that the first hadn't, and missed 3. With a denser mesh (and a metal one layer thicker) or a wider sheet, the binding per atom of 12 clusters of four against free atoms moved by at most 0.09 eV (2%). Heaped less flat moved by at most 0.11 eV (10% of its mean size), but for one case whose new search missed the lowest heap, by 2.0 eV."], "members": [{"member": "2 atoms", "r²SCAN+rVV10": 2.02, "RPBE": 2.68, "PBEsol": 3.44}, {"member": "3 atoms", "r²SCAN+rVV10": 1.8, "RPBE": 2.13, "PBEsol": 2.75}, {"member": "4 atoms", "r²SCAN+rVV10": 1.87, "RPBE": 2.08, "PBEsol": 2.63}, {"member": "5 atoms", "r²SCAN+rVV10": 1.3, "RPBE": 1.7, "PBEsol": 2.19}, {"member": "6 atoms", "note": "A reacted structure lies 0.5 eV lower in r²SCAN+rVV10. Its own record lists doubts.", "r²SCAN+rVV10": 2.54, "RPBE": 2.76, "PBEsol": 3.39}], "agreement": {"margin": 0.05, "all methods": {"on_each_member's_sign": {"agree": 5, "disagree": 0}, "on_each_pair's_order": {"agree": 8, "disagree": 1, "too_close_to_tell": 1}}, "RPBE against r²SCAN+rVV10": {"on_each_member's_sign": {"agree": 5, "disagree": 0}, "on_each_pair's_order": {"agree": 9, "disagree": 0, "too_close_to_tell": 1}, "mean_difference": 0.364, "mean_absolute_difference_as_percent_of_the_mean_size": 19.1, "mean_absolute_difference_in_changes_between_members_as_percent_of_their_mean_size": 40.0}, "PBEsol against r²SCAN+rVV10": {"on_each_member's_sign": {"agree": 5, "disagree": 0}, "on_each_pair's_order": {"agree": 8, "disagree": 1, "too_close_to_tell": 1}, "mean_difference": 0.974, "mean_absolute_difference_as_percent_of_the_mean_size": 51.1, "mean_absolute_difference_in_changes_between_members_as_percent_of_their_mean_size": 52.6}}}, {"quantity": "energy per atom over the bulk metal, in eV", "methods_and_checks": ["Slab DFT in our DFT code, on the lowest flat and heaped clusters that a search with learned potentials and DFT found. Each semilocal method relaxed those, and any hybrid's or VASP's values are single points. A positive binding is a gain. One that breaks or much stretches a bond of the slab counts as reacted, and is used only where no other was found, or where most clusters react. A cluster is heaped if an atom sits on top of others, or stands over 1.2 Å above one and clearly further from the slab, so an upright one counts. Any other is called flat, and can be tilted, puckered or even three-dimensional. Either may be a saddle. This method missed our own marks against measurements. In r²SCAN+rVV10, dimers' binding on metals had a median error of 47% (0.09 eV; always guessing the measured median gives 34%), too strong in 6 of 14, with the right sign in 10 of 11 changes over 0.1 eV. Lone atoms' binding, nearly all on metals, had a median error of 26% (0.53 eV; always guessing the measured median gives 15%), too strong in 21 of 26, with the right sign in 48 of 62 changes over 0.1 eV. Whether the flat cluster of six is the lower gave the observed wetting in 50 of 59 pairs, and wrongly said 'wets' in 9 and 'does not wet' in 0, while guessing that metals alone are wetted gets 50. No nitride, silica or passivated face was among these. The search can miss a form's lowest cluster, and the slab, its mesh or a sheet's cell can be too small. A search of twice the effort from another seed, on 25 random pairs whose surface mostly stays intact, ended over 0.1 eV lower for 8 of 129 structures and as much higher for 1 (by at most 1.2 eV, or 11% of that one's binding against free atoms). It found 6 forms that the first hadn't, and missed 3. With a denser mesh (and a metal one layer thicker) or a wider sheet, the binding per atom of 12 clusters of four against free atoms moved by at most 0.09 eV (2%). Heaped less flat moved by at most 0.11 eV (10% of its mean size), but for one case whose new search missed the lowest heap, by 2.0 eV."], "members": [{"member": "2 atoms", "r²SCAN+rVV10": 2.44, "RPBE": 2.28, "PBEsol": 2.53}, {"member": "3 atoms", "r²SCAN+rVV10": 2.17, "RPBE": 2.01, "PBEsol": 2.19}, {"member": "4 atoms", "r²SCAN+rVV10": 2.03, "RPBE": 1.89, "PBEsol": 2.05}, {"member": "5 atoms", "r²SCAN+rVV10": 2.05, "RPBE": 1.9, "PBEsol": 2.05}, {"member": "6 atoms", "note": "A reacted structure lies 0.5 eV lower in r²SCAN+rVV10. Its own record lists doubts.", "r²SCAN+rVV10": 1.86, "RPBE": 1.73, "PBEsol": 1.85}], "agreement": {"margin": 0.04, "all methods": {"on_each_member's_sign": {"agree": 5, "disagree": 0}, "on_each_pair's_order": {"agree": 9, "disagree": 0, "too_close_to_tell": 1}}, "RPBE against r²SCAN+rVV10": {"on_each_member's_sign": {"agree": 5, "disagree": 0}, "on_each_pair's_order": {"agree": 9, "disagree": 0, "too_close_to_tell": 1}, "mean_difference": -0.148, "mean_absolute_difference_as_percent_of_the_mean_size": 7.0, "mean_absolute_difference_in_changes_between_members_as_percent_of_their_mean_size": 6.2}, "PBEsol against r²SCAN+rVV10": {"on_each_member's_sign": {"agree": 5, "disagree": 0}, "on_each_pair's_order": {"agree": 9, "disagree": 0, "too_close_to_tell": 1}, "mean_difference": 0.024, "mean_absolute_difference_as_percent_of_the_mean_size": 1.3, "mean_absolute_difference_in_changes_between_members_as_percent_of_their_mean_size": 16.9}}}, {"quantity": "heaped less flat, for the whole cluster (positive if flat is lower), in eV", "methods_and_checks": ["Slab DFT in our DFT code, on the lowest flat and heaped clusters that a search with learned potentials and DFT found. Each semilocal method relaxed those, and any hybrid's or VASP's values are single points. A positive binding is a gain. One that breaks or much stretches a bond of the slab counts as reacted, and is used only where no other was found, or where most clusters react. A cluster is heaped if an atom sits on top of others, or stands over 1.2 Å above one and clearly further from the slab, so an upright one counts. Any other is called flat, and can be tilted, puckered or even three-dimensional. Either may be a saddle. This method missed our own marks against measurements. In r²SCAN+rVV10, dimers' binding on metals had a median error of 47% (0.09 eV; always guessing the measured median gives 34%), too strong in 6 of 14, with the right sign in 10 of 11 changes over 0.1 eV. Lone atoms' binding, nearly all on metals, had a median error of 26% (0.53 eV; always guessing the measured median gives 15%), too strong in 21 of 26, with the right sign in 48 of 62 changes over 0.1 eV. Whether the flat cluster of six is the lower gave the observed wetting in 50 of 59 pairs, and wrongly said 'wets' in 9 and 'does not wet' in 0, while guessing that metals alone are wetted gets 50. No nitride, silica or passivated face was among these. The search can miss a form's lowest cluster, and the slab, its mesh or a sheet's cell can be too small. A search of twice the effort from another seed, on 25 random pairs whose surface mostly stays intact, ended over 0.1 eV lower for 8 of 129 structures and as much higher for 1 (by at most 1.2 eV, or 11% of that one's binding against free atoms). It found 6 forms that the first hadn't, and missed 3. With a denser mesh (and a metal one layer thicker) or a wider sheet, the binding per atom of 12 clusters of four against free atoms moved by at most 0.09 eV (2%). Heaped less flat moved by at most 0.11 eV (10% of its mean size), but for one case whose new search missed the lowest heap, by 2.0 eV."], "members": [{"member": "4 atoms", "r²SCAN+rVV10": 1.31, "RPBE": 0.91, "PBEsol": 1.29}, {"member": "5 atoms", "r²SCAN+rVV10": 0.29, "RPBE": 0.15, "PBEsol": 0.34}, {"member": "6 atoms", "note": "A reacted structure lies 0.5 eV lower in r²SCAN+rVV10. Its own record lists doubts.", "r²SCAN+rVV10": 0.24, "RPBE": 0.1, "PBEsol": 0.25}], "agreement": {"margin": 0.05, "all methods": {"on_each_member's_sign": {"agree": 3, "disagree": 0}, "on_each_pair's_order": {"agree": 2, "disagree": 0, "too_close_to_tell": 1}}, "RPBE against r²SCAN+rVV10": {"on_each_member's_sign": {"agree": 3, "disagree": 0}, "on_each_pair's_order": {"agree": 2, "disagree": 0, "too_close_to_tell": 1}, "mean_difference": -0.227, "mean_absolute_difference_as_percent_of_the_mean_size": 37.0, "mean_absolute_difference_in_changes_between_members_as_percent_of_their_mean_size": 24.3}, "PBEsol against r²SCAN+rVV10": {"on_each_member's_sign": {"agree": 3, "disagree": 0}, "on_each_pair's_order": {"agree": 2, "disagree": 0, "too_close_to_tell": 1}, "mean_difference": 0.0133, "mean_absolute_difference_as_percent_of_the_mean_size": 4.3, "mean_absolute_difference_in_changes_between_members_as_percent_of_their_mean_size": 6.5}}}]}